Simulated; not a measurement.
{"series": "The size of Si on a site of Al in crystals with a gap, at the charge +1", "what_changes": "the host", "about": "These values are gathered from the members' own records, and the series may have further members that aren't given here. A pair of members is compared in the methods that have both. The methods disagree on it if two put it in opposite orders, each by more than any stated margin, and it's otherwise too close to tell if one is within that margin. Signs are counted likewise. A percentage is null where the mean size is within the margin. Agreement between methods doesn't show that they're right.", "quantities": [{"quantity": "the relaxation volume with the Fermi level tied to the conduction band's edge, in Å³", "methods_and_checks": ["Plane-wave PAW DFT, from supercells' stresses, with each method on its own lattice. Against measurements, and as a share of their mean size, HSE06 missed the volumes of 12 dopants in Si, Ge, GaAs and diamond by 20% on average, the pressure shifts of 16 levels in Si, Ge, GaAs and InP by 19%, and the traceless dipoles of 6 defects in Si and diamond by 26%, with every clear sign right. Most of those levels' shifts are largely the band's own. No other host was checked, and so no oxide or nitride."], "members": [{"member": "rhombohedral LaAlO3", "HSE06": -5.9, "DD-r²SCAN": -5.8, "r²SCAN": -5.4}, {"member": "wurtzite AlN", "HSE06": 3.6, "DD-r²SCAN": 3.6, "r²SCAN": 3.5}, {"member": "zinc-blende AlAs", "HSE06": -7.7, "DD-r²SCAN": -7.2, "r²SCAN": -7.1}, {"member": "α-Al2O3", "HSE06": 5.7, "DD-r²SCAN": 5.5, "r²SCAN": 5.6}, {"member": "θ-Al2O3", "HSE06": 5.5, "DD-r²SCAN": 5.5, "r²SCAN": 5.4}], "agreement": {"margin": 0.7, "all methods": {"on_each_member's_sign": {"agree": 5, "disagree": 0}, "on_each_pair's_order": {"agree": 9, "disagree": 0, "too_close_to_tell": 1}}, "DD-r²SCAN against HSE06": {"on_each_member's_sign": {"agree": 5, "disagree": 0}, "on_each_pair's_order": {"agree": 9, "disagree": 0, "too_close_to_tell": 1}, "mean_difference": 0.08, "mean_absolute_difference_as_percent_of_the_mean_size": 2.8, "mean_absolute_difference_in_changes_between_members_as_percent_of_their_mean_size": 3.9}, "r²SCAN against HSE06": {"on_each_member's_sign": {"agree": 5, "disagree": 0}, "on_each_pair's_order": {"agree": 9, "disagree": 0, "too_close_to_tell": 1}, "mean_difference": 0.16, "mean_absolute_difference_as_percent_of_the_mean_size": 4.9, "mean_absolute_difference_in_changes_between_members_as_percent_of_their_mean_size": 5.2}}}]}